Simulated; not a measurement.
{"formula": "EuVO3Cl", "space_group": "P2_1/c", "property": "band gap", "method": {"name": "HSE06, without phonons or spin–orbit coupling", "program": "dft", "known_error": "In our tests HSE06 and r²SCAN disagreed on which magnets are half-metals, as on Co₂MnSi and Co₂FeSi, and we have no test of one spin's gap against measurement."}, "notes": ["HSE06 exaggerates a metal's splitting of the spins, and can make a half-metal of one that really has no such gap, or no moments.", "The calculation keeps the crystal's symmetry, so it could miss a gap that needs orbitals or charges to order, or atoms to pair.", "The remaining notes are on the crystal's structure and ground state.", "r²SCAN can make the volume of a compound of divalent Eu 5% too small.", "r²SCAN can give a metal moments that are too large, or that the real one lacks, and can choose the wrong order."], "caution": "The crystal's structure or ground state is in some doubt; see the notes after the results.", "structure": {"cell": {"a": 5.267, "b": 6.724, "c": 10.171, "beta": 97.75}, "sites": [["Eu", "4e", 0.1865, 0.1098, 0.3143], ["V", "4e", 0.2511, 0.5668, 0.4666], ["O", "4e", 0.0332, 0.5967, 0.6012], ["O", "4e", 0.2019, 0.7446, 0.3555], ["O", "4e", 0.4679, 0.1203, 0.9069], ["Cl", "4e", 0.2812, 0.0607, 0.6109]], "relaxed_in": "r²SCAN", "starting_structure": "a guess, made by putting other elements into another crystal's structure, and relaxing or resizing it with learned potentials"}, "values": {"band_gap_eV": 0.0, "gap_of_one_spin_eV": 4.87}, "ground_state": {"method": "r²SCAN", "program": "dft", "energy_above_hull_meV_per_atom": 0, "band_gap_eV": 0.0, "magnetic_order": "ferromagnetic", "kind_of_order_is_decided_in_this_method": false}, "notes_on_the_results": {"notes": ["The bands touch, cross or nearly do, so any gap is under 0.05 eV.", "The band edges aren't followed once the gap has closed, so how far the bands overlap or have crossed is unknown.", "It is a half-metal in HSE06: the minority spin has a gap of 4.87 eV, with the Fermi level about 2.8 eV above the gap's lower edge.", "In r²SCAN it is a half-metal too.", "The remaining notes are on the crystal's structure and ground state.", "The crystal's relaxation began in space group Pnma with 24 atoms in the primitive cell, and didn't keep that symmetry.", "The magnetic order is undecided, since the lowest states are too close to rank with confidence.", "r²SCAN puts europium's filled 4f states too high, which often closes a gap, and then makes its magnetic order unreliable. In that functional the crystal's electrons nearly fill whole bands, so the real one may well be a semiconductor."]}, "run_times": {"this_property": ["HSE06 single point with band energies (24 atoms, 40 k-points, bands at 7 k-points, spin-polarised): 3.6 h on 16 vCPUs (Intel Xeon).", "PBEsol+U single point (24 atoms, 12 k-points, spin-polarised): 8.1 min on 4 vCPUs (Intel Xeon).", "PBEsol+U search for the lowest filling of the orbitals (24 atoms, 12 k-points, spin-polarised, light settings): 24 min on 4 vCPUs (Intel Xeon).", "PBEsol+U single point (24 atoms, 12 k-points, spin-polarised): 27 s on 4 vCPUs (Intel Xeon).", "HSE06 single point with band energies, with its SCF unconverged, 2 runs (24 atoms, 40 k-points, bands at 7 k-points, spin-polarised): 4.0 to 6.8 min each on 32 vCPUs (Intel Xeon).", "Together these used 65 vCPU-hours."]}}